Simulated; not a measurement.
{"title": "Diffusion of Zn through V₂N, as an interstitial", "series": ["Guests in V₂N, between the sites", "Zn in conducting nitrides, between the sites"], "method": "Plane-wave PAW DFT in our DFT code, in a neutral periodic cell of the ideal crystal, of fixed size, at 0 K, with no zero-point energy or spin–orbit coupling. The learned potential PET-MAD-S 1.6 proposed starting structures, and gives none of the values. r²SCAN relaxed them with quicker settings: a 2×2×2 k-mesh, a smearing of 0.2 eV, coarser grids, larger cores for a host's late metals, and plane waves that fade out around 390 eV. r²SCAN's energies are single points at those structures, on a 6×6×6 mesh (interpolated from a coarser one) with that cutoff at 510 eV and a search for lower electronic and magnetic states, and are extrapolated from a smearing of 0.1 eV to none. PBEsol, RPBE and optB86b-vdW gave single points on the coarse mesh, with spin only where r²SCAN has moments and with those structures stretched to each one's own lattice, and take r²SCAN's correction for the mesh.", "search": "The potential found 24 forms and tried 91 paths between them. r²SCAN then made 26 relaxations, screened the saddles that could matter by single points, and made 13 climbing-image elastic bands, from bent starts. No saddle's vibrations were calculated. The search lets the guest push out a host atom that stays near, but adds no other defect to the ideal crystal. This is diffusion through the perfect lattice, while in a real film grain boundaries are often much faster.", "definitions": "The migration barrier is the highest saddle of the lowest path found on which the guest can travel without end, over the defect's lowest form. The highest saddle over the guest's own element is the solution energy plus the barrier. The guest comes from hexagonal close-packed Zn. A relaxation volume is by how much the defect would swell the crystal at a fixed shape (which the bulk modulus also assumes), and directions are on the conventional cell's three axes.", "known_errors": "Interstitials' barriers in compounds haven't been checked against measurements. In tests, a final mesh 1.6 times as dense moved 9 barriers by 0.01 eV on average (0.4% of their size, and 0.03 eV at most), and 21 vacancies' formation energies by 0.03 eV on average (1.4% of their size, and 0.13 eV at most). Cells of twice the size moved 14 barriers by 0.09 eV on average (3.0% of their size, and 0.39 eV at most), and 12 vacancies' formation energies by 0.07 eV on average (2.3% of their size, and 0.29 eV at most). VASP in our DFT code's place moved 7 barriers by 0.01 eV on average (0.3% of their size, and 0.02 eV at most), and 4 vacancies' formation energies by 0.01 eV on average (0.3% of their size, and 0.02 eV at most). The search can miss a lower path or form. Of 53 routes that a test searched again, twice as hard and with other potentials, 4 ended with a saddle or a resting form over 0.1 eV lower, and 2 with one that much higher, by up to 23% of the barrier. ", "host": {"name": "V₂N", "structure": "ε-Fe₂N type, a hexagonal metal with half its octahedral holes filled", "space_group": "P-31m (162)", "r²SCAN lattice constants, Å": [4.876, 4.876, 4.515], "r²SCAN bulk modulus, GPa": 287, "supercell": "108 sites, at least 10.75 Å from their images", "formation energy, eV per atom": {"r²SCAN": -1.1, "PBEsol": -1.12, "RPBE": -0.85, "optB86b-vdW": -1.1}, "r²SCAN mean Bader charges, e": {"V": 0.89, "N": -1.79}, "r²SCAN chemical potentials, in eV from the pure elements'": {"V-rich": {"V": 0.0, "N": -3.29}, "N-rich": {"V": -1.64, "N": 0.0}}}, "values": {"migration barrier, eV": {"r²SCAN": 1.43, "PBEsol": 1.2, "RPBE": 1.33, "optB86b-vdW": 1.19}, "solution energy, eV": {"r²SCAN": 5.22, "PBEsol": 5.31, "RPBE": 5.16, "optB86b-vdW": 5.12}, "highest saddle over the guest's own element, eV": {"r²SCAN": 6.65, "PBEsol": 6.51, "RPBE": 6.48, "optB86b-vdW": 6.3}, "directions": "That barrier is for travel within the (0 0 1) plane or any equivalent.", "migration barrier in all three dimensions, eV": {"r²SCAN": 2.6, "PBEsol": 2.49, "RPBE": 2.46, "optB86b-vdW": 2.47}, "agreement": "r²SCAN, PBEsol, RPBE and optB86b-vdW put the migration barrier from 1.19 to 1.43 eV, a spread of 17% of r²SCAN's value."}, "rates": {"about": "Each is log₁₀ of a rate in s⁻¹, as ν exp(−E/kT) with that functional's energy. ν is 2.7 THz, the frequency in a sine-shaped well of the limiting hop's r²SCAN height, length and mass. That leaves out the entropy and the number of equivalent hops, which can add two or more decades, and an error of 0.1 eV is 0.75 decades at 400 °C.", "one interstitial's passages over the highest saddle": {"100 °C": {"r²SCAN": -6.9, "PBEsol": -3.7, "RPBE": -5.5, "optB86b-vdW": -3.6}, "400 °C": {"r²SCAN": 1.7, "PBEsol": 3.5, "RPBE": 2.5, "optB86b-vdW": 3.5}, "800 °C": {"r²SCAN": 5.7, "PBEsol": 6.8, "RPBE": 6.2, "optB86b-vdW": 6.9}}}, "the lowest form, in r²SCAN": {"form": "The guest lies off the sites, 0.87 Å from the nearest. Empty or shared site: N (0.9 Å from the guest). An atom of N (3.0 Å from the guest) lies off the sites, 1.96 Å from an atom of V.", "guest's nearest atoms' distances, Å": {"V": [2.23, 2.23, 2.23, 2.56, 2.56, 2.56]}, "guest's Bader charge, e": -0.94, "guest's Bader volume, Å³": 15.1, "guest's moment, μB": 0.0, "relaxation volume, Å³": 16.9, "atoms around the guest (x y z from it, Å)": "V -0.87 1.99 -0.49; V -1.29 -1.75 -0.49; V 2.16 -0.24 -0.49; V 0.82 1.44 1.95; V 0.84 -1.43 1.95; V -1.66 -0.01 1.95; V 0.81 1.39 -2.45; V -1.61 0.00 -2.45; V 0.81 -1.40 -2.45; N 0.00 0.00 2.98; N 0.03 2.93 0.94; N 2.52 -1.49 0.94; N -2.55 -1.44 0.94; N -2.50 1.45 -1.41; N 2.50 1.44 -1.41; N -0.01 -2.89 -1.41; V -3.26 0.02 -0.26; V 1.65 2.81 -0.26; V 1.61 -2.83 -0.26"}, "the highest saddle, in r²SCAN": {"on a hop in which": "the guest moves 2.81 Å", "guest's nearest atoms' distances, Å": {"V": [2.13, 2.13, 2.44, 2.44, 2.44, 2.44], "N": [2.5, 2.51, 2.74, 2.74, 2.74, 2.74]}, "guest's Bader charge, e": -0.37, "guest's Bader volume, Å³": 12.2, "guest's moment, μB": 0.0, "relaxation volume, Å³": 13.3, "atoms around the guest (x y z from it, Å)": "V 0.65 1.12 1.69; V -0.65 -1.12 -1.69; V -0.39 2.12 -1.15; V 2.03 0.73 -1.15; V -2.03 -0.73 1.15; V 0.39 -2.12 1.15; N -1.25 -2.17 -0.01; N 1.25 2.17 0.01; N -1.24 0.69 -2.35; N 1.22 -0.73 -2.35; N -1.22 0.73 2.35; N 1.24 -0.69 2.35; V 1.99 -2.08 -1.13; V -2.80 0.68 -1.14; V 2.80 -0.68 1.14; V -1.99 2.08 1.14"}, "path": {"about": "Energies here are r²SCAN's with the quicker settings, over form A, which is the lowest with the final ones. These hops can be repeated without end, and each round advances the guest by 2.44 Å along [1 0 0] on average.", "forms": {"A": {"energy, eV": 0.0, "form": "The guest lies off the sites, 0.87 Å from the nearest. Empty or shared site: N (0.9 Å from the guest). An atom of N (3.0 Å from the guest) lies off the sites, 1.96 Å from an atom of V."}, "B": {"energy, eV": 0.62, "form": "The guest lies off the sites, 1.96 Å from the nearest."}}, "hops": [{"from": "B", "to": "B", "in which": "the guest moves 2.81 Å", "top, eV": 1.39}]}, "run_times": ["r²SCAN relaxation of the perfect supercell, in our DFT code (108 atoms): 55 s on 16 vCPUs (AMD EPYC).", "r²SCAN single points at the full cutoff, on the fine mesh with a search for lower electronic states, and on the coarse mesh, in our DFT code (108 atoms): 657 s on 16 vCPUs (AMD EPYC).", "single points in PBEsol, RPBE, optB86b-vdW, in our DFT code (108 atoms): 103 s on 8 vCPUs (AMD EPYC).", "relaxations of a reference crystal or molecule in each functional, in our DFT code, 8 runs (1 to 9 atoms): 7 to 49 s each on 8 vCPUs (AMD EPYC).", "a search for forms and paths with the learned potential PET-MAD-S 1.6, which only proposes structures (109 atoms): 1,249 s on 8 vCPUs (Intel Xeon).", "a stretch of the search for the lowest path, which is many r²SCAN relaxations and elastic bands, in our DFT code (109 atoms): 376 s on one H100.", "r²SCAN single points at the full cutoff, on the fine mesh with a search for lower electronic states, and on the coarse mesh, in our DFT code, 4 runs (109 atoms): 41 to 47 s each on one H100.", "single points in PBEsol, RPBE, optB86b-vdW, in our DFT code (109 atoms): 23 s on one H100."]}